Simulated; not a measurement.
{"property": "nucleation of a metal on a surface: a small cluster, flat against heaped", "metal": "Cu", "atoms": 5, "substrate": "bare hexagonal La₂O₃(0001)", "series": ["Cu clusters on bare hexagonal La₂O₃(0001), by the number of atoms", "Clusters of 5 atoms on bare hexagonal La₂O₃(0001), by the metal", "Clusters of 5 Cu atoms, by the substrate"], "slab": "The slab was cut from the bulk crystal, with 2 layers of five planes, of which the lowest is held. Its back is bare and relaxed. Its cell has 90 atoms.", "method": "Plane-wave PAW DFT, with a dipole correction, a 2×2 k-mesh and 0.03 eV of Gaussian smearing, from which the energies are extrapolated to none. r²SCAN+rVV10 (cutoff 570 eV) chose the structures. PBEsol (510 eV) and rev-vdW-DF2 (510 eV) relaxed those again wherever they give a value, with no wider search. All are on r²SCAN+rVV10's lattice. In the DFT code each final energy had a search for lower electronic states with collinear spins, which doesn't try every magnetic order. There is no spin–orbit, zero-point or thermal term, and no vibrations were calculated. The free atom is in each method's lowest state, which needn't be the real atom's.", "search": "The learned potentials PET-MAD-S v1.6.0 and PET-OMat-S v1.0.0 (with D3) and a third one relaxed 470 random, grown and altered starts, and any that split or came within 4.3 Å of its periodic image was dropped. r²SCAN+rVV10 at 450 eV on a 1×1 k-mesh shifted off Γ began to relax 21 of their low structures, and went on with 8, of which 3 had the full settings. A potential also chose some of the relaxations' steps, but every structure here ends on DFT's own forces (at most 0.06 eV/Å, or 0.08 in the other relaxed methods).", "definitions": "A cluster is heaped if an atom sits on top of others, or stands over 1.2 Å above one and clearly further from the slab, so an upright one counts. Any other is called flat, and can be tilted, puckered or even three-dimensional. Either may be a saddle. One under which a bond of the slab has parted counts apart, as reacted. Reactions, alloying and defects weren't searched for. But for their difference, the energies are of the lower of flat and heaped, and a positive binding is a gain.", "known_errors": "This method missed our own marks against measurements. In r²SCAN+rVV10, dimers' binding on metals had a median error of 47% (0.09 eV; always guessing the measured median gives 34%), too strong in 6 of 14, with the right sign in 10 of 11 changes over 0.1 eV. Lone atoms' binding, nearly all on metals, had a median error of 26% (0.53 eV; always guessing the measured median gives 15%), too strong in 21 of 26, with the right sign in 48 of 62 changes over 0.1 eV. Whether the flat cluster of six is the lower gave the observed wetting in 50 of 59 pairs, and wrongly said 'wets' in 9 and 'does not wet' in 0, while guessing that metals alone are wetted gets 50. No nitride, silica or passivated face was among these. A search of twice the effort from another seed, on 25 random pairs of this sort, ended over 0.1 eV lower for 8 of 129 structures and as much higher for 1 (by at most 1.2 eV, or 11% of that one's binding against free atoms). It found 6 forms that the first hadn't, and missed 3. With a denser mesh (and a metal one layer thicker) or a wider sheet, the binding per atom of 12 clusters of four against free atoms moved by at most 0.09 eV (2%). Heaped less flat moved by at most 0.11 eV (10% of its mean size), but for one case whose new search missed the lowest heap, by 2.0 eV.", "energies_eV": {"heaped less flat, for the whole cluster (positive if flat is lower)": {"r²SCAN+rVV10": 0.09, "PBEsol": 0.05, "rev-vdW-DF2": 0.03}, "binding per atom, against lone adatoms": {"r²SCAN+rVV10": 1.29, "PBEsol": 1.41, "rev-vdW-DF2": 1.23}, "binding of the last atom, against a lone adatom": {"r²SCAN+rVV10": 1.66, "PBEsol": 1.71, "rev-vdW-DF2": 1.45}, "energy per atom over the bulk metal": {"r²SCAN+rVV10": 1.44, "PBEsol": 1.41, "rev-vdW-DF2": 1.28}, "binding per atom, against free atoms": {"r²SCAN+rVV10": 2.69, "PBEsol": 2.66, "rev-vdW-DF2": 2.31}, "binding against two clusters, of 3 and 2 atoms": {"r²SCAN+rVV10": 1.79, "PBEsol": 1.79, "rev-vdW-DF2": 1.55}}, "agreement_on_the_sign": {"heaped less flat, for the whole cluster (positive if flat is lower)": "too close to tell, as a value is within 0.05 eV of zero", "binding per atom, against lone adatoms": "all 3 methods agree"}, "structures_in_r²SCAN+rVV10": {"surface_cell_ang": [[11.79, 0.0], [-5.89, 10.21]], "flat": {"shape": "planar", "raised_atoms": 0, "distances_between_neighbours_ang": [2.34, 2.34, 2.36, 2.36, 2.42, 2.42, 2.59], "each_atom's_nearest_in_the_slab_ang": ["O 3.20, La 3.30", "O 2.00", "O 2.00", "O 1.96", "O 1.96"], "heights_over_the_clean_slab's_highest_atom_but_H_ang": [2.04, 1.63, 1.63, 1.74, 1.74], "largest_move_of_a_slab_atom_but_H_ang": 1.1, "bader_charge_e": 0.04, "atoms'_Hirshfeld_moments_muB": [0.2, 0.1, 0.1, 0.1, 0.1], "moment_of_the_cell_muB": 1.0, "highest_filled_and_lowest_empty_level_on_the_mesh_from_the_vacuum_eV": [-3.85, -3.26], "binding_within_the_cluster_lifted_off_and_frozen_eV": 9.08, "binding_of_that_frozen_cluster_to_the_slab_eV": 4.38, "distance_to_its_periodic_image_ang": 7.0, "atoms_from_its_middle_ang": ["Cu -0.61 0.35 0.28", "Cu 0.43 2.50 -0.12", "Cu -1.95 -1.63 -0.12", "Cu 0.41 -1.73 -0.02", "Cu 1.71 0.51 -0.02"], "nearest_slab_atoms_ang": ["O 0.97 -2.82 -1.54", "O 2.93 0.57 -1.55", "O -3.06 -2.71 -1.38", "O 0.82 4.00 -1.38", "La -1.16 2.98 -2.43", "La -3.16 -0.48 -2.43", "La 0.86 -0.50 -2.54", "O -1.15 0.66 -2.85", "La -1.08 -3.87 -2.24", "La 2.81 2.87 -2.24"]}, "heaped": {"shape": "three-dimensional", "raised_atoms": 1, "distances_between_neighbours_ang": [2.28, 2.28, 2.31, 2.39, 2.39, 2.42, 2.48, 2.49, 2.62], "each_atom's_nearest_in_the_slab_ang": ["O 4.16", "O 1.92", "O 1.93", "O 1.92", "La 3.40"], "heights_over_the_clean_slab's_highest_atom_but_H_ang": [3.53, 1.76, 1.78, 1.76, 2.8], "largest_move_of_a_slab_atom_but_H_ang": 0.17, "bader_charge_e": -0.03, "atoms'_Hirshfeld_moments_muB": [0.2, 0.2, 0.1, 0.2, 0.0], "moment_of_the_cell_muB": 1.0, "highest_filled_and_lowest_empty_level_on_the_mesh_from_the_vacuum_eV": [-3.57, -3.01], "binding_within_the_cluster_lifted_off_and_frozen_eV": 9.14, "binding_of_that_frozen_cluster_to_the_slab_eV": 4.24, "distance_to_its_periodic_image_ang": 8.7, "atoms_from_its_middle_ang": ["Cu 0.35 -0.20 1.21", "Cu 0.48 1.23 -0.57", "Cu 1.65 -0.96 -0.54", "Cu -0.83 -1.03 -0.56", "Cu -1.65 0.96 0.47"], "nearest_slab_atoms_ang": ["O -1.49 -1.46 -2.31", "O 0.52 2.01 -2.32", "O 2.55 -1.47 -2.18", "La 2.51 0.84 -2.93", "La 0.53 -2.60 -2.93", "La -1.53 0.88 -2.93"]}}, "lone_adatom": {"binding_against_the_free_atom_eV": {"r²SCAN+rVV10": 1.4, "PBEsol": 1.25, "rev-vdW-DF2": 1.08}, "in_r²SCAN+rVV10": {"each_atom's_nearest_in_the_slab_ang": ["O 1.87"], "heights_over_the_clean_slab's_highest_atom_but_H_ang": [1.88], "largest_move_of_a_slab_atom_but_H_ang": 0.09, "bader_charge_e": -0.08, "atoms'_Hirshfeld_moments_muB": [0.8], "moment_of_the_cell_muB": 1.0, "highest_filled_and_lowest_empty_level_on_the_mesh_from_the_vacuum_eV": [-4.04, -2.59]}}, "free_atom's_unpaired_electrons": {"r²SCAN+rVV10": 1.0, "PBEsol": 1.0, "rev-vdW-DF2": 1.0, "HSE06+D3(BJ)": 1.0}, "bulk_metal_cohesive_energy_eV": {"r²SCAN+rVV10": 4.14, "PBEsol": 4.08, "rev-vdW-DF2": 3.6}, "clean_slab_in_r²SCAN+rVV10": {"band_edges_from_the_vacuum_on_a_3x3_mesh_through_Gamma_eV": [-5.77, -1.35]}, "other_runs": "Those of the lone adatom, the clean slab and the other references are in this pair's record of two atoms, and each smaller cluster's in its own.", "run_times": ["relaxations with a learned potential, and not DFT, 5 runs (95 atoms): 1 to 11 s each on one shared H100.", "search for a cluster's structures on the learned potential PET-MAD-S v1.6.0 (95 atoms): 571 s on 8 vCPUs (AMD EPYC).", "search for a cluster's structures on the learned potential PET-OMat-S v1.0.0 (95 atoms): 420 s on 8 vCPUs (AMD EPYC).", "r²SCAN+rVV10 points of a first look at a cluster, in the DFT code, 14 runs (95 atoms): 179 to 399 s each on 8 vCPUs (AMD EPYC 9755, Intel Xeon).", "r²SCAN+rVV10 points of a first look at a cluster (first steps chosen on PET-MAD-S v1.6.0, corrected to them), in the DFT code, 4 runs (95 atoms): 253 to 411 s each on 8 vCPUs (AMD EPYC 9755, Intel Xeon).", "r²SCAN+rVV10 points of a first look at a cluster (first steps chosen on PET-OMat-S v1.0.0, corrected to them), in the DFT code, 3 runs (95 atoms): 357 to 433 s each on 8 vCPUs (AMD EPYC 9755, Intel Xeon).", "r²SCAN+rVV10 points that relax a cluster (first steps chosen on PET-OMat-S v1.0.0, corrected to them), in the DFT code (95 atoms): 540 s on 8 vCPUs (Intel Xeon).", "r²SCAN+rVV10 points that relax a cluster, in the DFT code, 5 runs (95 atoms): 173 to 429 s each on 8 vCPUs (Intel Xeon).", "r²SCAN+rVV10 points that relax a cluster (first steps chosen on PET-MAD-S v1.6.0, corrected to them), in the DFT code, 2 runs (95 atoms): 180 to 2,057 s each on 8 vCPUs (AMD EPYC 9755, Intel Xeon).", "r²SCAN+rVV10 points that relax a cluster, with the search for lower states (first steps chosen on PET-OMat-S v1.0.0, corrected to them), in the DFT code (95 atoms): 1,536 s on 16 vCPUs (Intel Xeon).", "r²SCAN+rVV10 points that relax a cluster, with the search for lower states, in the DFT code, 2 runs (95 atoms): 738 to 1,171 s each on 16 vCPUs (AMD EPYC, Intel Xeon 6975P-C).", "PBEsol points that relax a cluster, with the search for lower states (first steps chosen on PET-OMat-S v1.0.0, corrected to them), in the DFT code (95 atoms): 740 s on 16 vCPUs (Intel Xeon 6975P-C).", "rev-vdW-DF2 points that relax a cluster, with the search for lower states (first steps chosen on PET-OMat-S v1.0.0, corrected to them), in the DFT code (95 atoms): 565 s on 16 vCPUs (AMD EPYC).", "r²SCAN+rVV10 single points of a cluster lifted off its slab, with the search for lower states, in the DFT code, 2 runs (5 atoms): 92 to 145 s each on 8 vCPUs (AMD EPYC, Intel Xeon).", "PBEsol points that relax a cluster, with the search for lower states, in the DFT code (95 atoms): 595 s on 16 vCPUs (Intel Xeon 6975P-C).", "rev-vdW-DF2 points that relax a cluster, with the search for lower states, in the DFT code (95 atoms): 569 s on 16 vCPUs (AMD EPYC)."]}